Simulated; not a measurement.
{"formula": "Fr2OsO2F4", "space_group": "C2/m", "property": "effective masses", "method": {"name": "r²SCAN without spin–orbit coupling or phonons, as the bare bands' conductivity masses, averaged over each edge's carriers at 300 K", "program": "The DFT code and BoltzTraP2 26.3.1"}, "notes": ["A carrier's mass is the harmonic mean over directions.", "The distance to the next band is the least at one k-point, among the states within 0.1 eV of the edge.", "A density-of-states mass gives the effective density of states at 300 K, and can lie under the conductivity mass where a band isn't parabolic.", "Spin–orbit coupling on its heavy atoms can change the masses markedly.", "Values are capped at 50 mₑ. A heavier mass is only rough, and the interpolation's noise can make it far too light.", "Coordinates of k are in the reciprocal axes of the conventional cell.", "The remaining notes are on the crystal's structure and ground state.", "Nearly all the compounds of Fr from which the hull is built are copies of like elements' compounds, so a missing competing phase is likelier than usual.", "The gap in r²SCAN is typically 20 to 30% too narrow, by our tests."], "caution": "Some of these results are doubtful; see the notes after them.", "values": {"electron_mass_mₑ": 6.0, "electron_masses_by_direction_mₑ": {"along b": 2.5, "at 18° from the normal to the ab plane": 18, "at 18° from a": 28}, "electron_density_of_states_mass_mₑ": 9.8, "effective_density_of_conduction_states_at_300_K_per_cm3": 7.7e+20, "conduction_bottom_at": "zone-boundary point k = (0.5, 0.5, −0.5)", "distance_to_the_next_conduction_band_eV": 0.06, "hole_mass_mₑ": 38, "hole_masses_by_direction_mₑ": {"along b": 18, "along a": 50, "along c": "over 50"}, "hole_density_of_states_mass_mₑ": 31, "effective_density_of_valence_states_at_300_K_per_cm3": 4.3e+21, "valence_top_at": "near k = (0.02, 0.42, −0.46)", "distance_to_the_next_valence_band_eV": 2.21}, "structure": {"cell": {"a": 10.926, "b": 6.477, "c": 5.08, "beta": 90.34}, "sites": [["Fr", "4i", 0.335, 0, 0.7012], ["Os", "2a", 0, 0, 0], ["O", "4i", 0.1263, 0, 0.2095], ["F", "8j", 0.0771, 0.2249, 0.7936]], "relaxed_in": "r²SCAN", "starting_structure": "a guess, made by putting other elements into another crystal's structure, with its cell estimated from like compounds, by learned potentials and a fit to DFT's volumes"}, "ground_state": {"method": "r²SCAN", "program": "dft", "energy_above_hull_meV_per_atom": 0, "magnetic_order": "none"}, "notes_on_the_results": {"notes": ["The valence band comes within 0.02 eV of its top at the zone-boundary point k = (0.5, 0.5, −0.5) too.", "Holes, whose edge lies at a point near k = (0.02, 0.42, −0.46): 17.6 mₑ along b, 49.9 along a and 460 along c, with a harmonic mean of 37.9. Their band comes within 0.02 eV of that edge at the zone-boundary point k = (0.5, 0.5, −0.5), where the gap counts as direct. Their density-of-states mass, with all bands and valleys, is 30.7 mₑ. At the edge's own wavevector, the next band lies 2.28 eV lower. Among the states within 0.1 eV of the edge, that vertical distance falls to about 2.21 eV.", "The gap of these bands, 1.63 eV, is well under HSE06's with spin–orbit coupling, 3.13, but HSE06 can overstate the gaps of such compounds, so either may be the nearer."], "on_the_method": {"known_error": "We have no test on bands as narrow as its electrons' and holes', whose masses depend strongly on the functional, and whose real carriers often hop as small polarons."}}, "run_times": {"this_property": ["r²SCAN single point with band energies, 2 runs (9 atoms, 50 k-points): 6 s (bands at 1 k-point) and 10 s (bands at 86 k-points) on 4 vCPUs (AMD EPYC).", "r²SCAN single point with band energies, 3 runs (9 atoms, 50 k-points): from 10 s to 25 s (both of those: bands at 320 k-points) on 16 vCPUs, summing to 48 s.", "BoltzTraP2, band interpolation and Boltzmann transport (9 atoms, 3 bands, 345 irreducible k-points): 2 s on 4 vCPUs (AMD EPYC).", "Together these used 14 vCPU-minutes."]}}